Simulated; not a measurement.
{"formula": "NaSr3OsO6", "space_group": "R-3c", "property": "effective masses", "method": {"name": "r²SCAN without spin–orbit coupling or phonons, as the bare bands' conductivity masses, averaged over each edge's carriers at 300 K", "program": "The DFT code and BoltzTraP2 26.3.1"}, "notes": ["A carrier's mass is the harmonic mean over directions.", "The distance to the next band is the least at one k-point, among the states within 0.1 eV of the edge.", "Spin–orbit coupling on its heavy atoms can change the masses markedly.", "The moments are held in their order, which a real crystal may have lost at 300 K. Another order, even of nearly the same energy, can halve or double a heavy mass.", "Coordinates of k are in the reciprocal axes of the conventional cell.", "The remaining notes are on the crystal's structure and ground state.", "With spin–orbit coupling a gap in r²SCAN is usually too narrow, so it needn't be nearer the real one than the gap without.", "The magnetic orders were compared without spin–orbit coupling, which is strong on Os, and can change which is lowest.", "r²SCAN can choose the wrong magnetic order, or give one to a crystal that really has none."], "caution": "Some of these results are doubtful; see the notes after them.", "values": {"electron_mass_mₑ": 5.2, "electron_masses_by_direction_mₑ": {"in the ab plane": 5.2, "along c": 5.4}, "electron_density_of_states_mass_mₑ": 8.3, "effective_density_of_conduction_states_at_300_K_per_cm3": 6e+20, "conduction_bottom_at": "zone-boundary point k = (0.5, 0, 0.5)", "distance_to_the_next_conduction_band_of_its_spin_eV": 0.0, "hole_mass_mₑ": 8.6, "hole_masses_by_direction_mₑ": {"in the ab plane": 8.1, "along c": 9.9}, "hole_density_of_states_mass_mₑ": 15, "effective_density_of_valence_states_at_300_K_per_cm3": 1.4e+21, "valence_top_at": "zone-boundary point k = (0, 1, 0.5)", "distance_to_the_next_valence_band_of_its_spin_eV": 0.0}, "structure": {"cell": {"a": 9.663, "c": 11.538}, "sites": [["Na", "6a", 0, 0, 0.25], ["Sr", "18e", 0.3564, 0, 0.25], ["Os", "6b", 0, 0, 0], ["O", "36f", 0.023, 0.1776, 0.4003]], "relaxed_in": "r²SCAN", "starting_structure": "a guess, made by putting other elements into another crystal's structure, and relaxing or resizing it with learned potentials"}, "ground_state": {"method": "r²SCAN", "program": "dft", "energy_above_hull_meV_per_atom": 0, "magnetic_order": "antiferromagnetic"}, "notes_on_the_results": {"notes": ["Two bands of one spin meet at the valence top, to within 5 meV.", "The gap of these bands, 1.54 eV, is well under HSE06's, 2.78, so their edges may be other states than the real ones, or have other shapes.", "The remaining notes are on the crystal's structure and ground state.", "Without a U, the gap in r²SCAN of a compound with moments on an open d shell can be several times too narrow."], "on_the_method": {"known_error": "We have no test on magnets or on bands as narrow as its electrons' and holes', whose masses depend strongly on the functional, and whose real carriers often hop as small polarons."}}, "run_times": {"this_property": ["r²SCAN single point with band energies, 6 runs (22 atoms, 128 k-points, spin-polarised): from 18 s (bands at 1 k-point) to 49 s (bands at 320 k-points) on 16 vCPUs, summing to 3.6 min.", "BoltzTraP2, band interpolation and Boltzmann transport (22 atoms, 12 bands, 383 irreducible k-points): 5 s on 4 vCPUs (AMD EPYC).", "Together these used 58 vCPU-minutes."]}}